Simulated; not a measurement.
{"what": "One Ar atom of 25 eV hits a monolayer of MoS₂, along the normal, as an ion from a plasma would", "aimed_at": "a point 0.1 Å from the highest Mo atom", "series": "Other records change one of the energy, the projectile, the angle, the aim and the surface.", "method": "Born–Oppenheimer dynamics on r²SCAN forces from plane-wave PAW DFT in VASP, at a cutoff of 400 eV, with the PAW files S_GW, Mo_sv_GW and Ar_GW, the Γ point, Gaussian smearing of 0.08 eV and no dipole correction. Our script moved the atoms by velocity Verlet, with a varying time step. The slab was relaxed in r²SCAN, to forces of 0.01 eV/Å, and starts at rest, with no thermal or zero-point motion. The Ar arrives as a neutral atom with 25 eV far from the surface, and stands for an ion that has been neutralised on its way in. Atoms over 7.1 Å to the side of the first contact have a weak friction, which takes up what would have spread sideways, unless the projectile has touched them or they're off their sites. Spin-polarised states are tried as atoms come loose. They're also tried every 70 steps while a bond is broken. If a trial's state is lower, and the atom or group that gains the moment is loose, that gets the difference back as motion, having been pulled back by too high a state. Otherwise the difference is lost. Whatever comes clear of the slab is taken out of the cell, and its energy is corrected for the rest of its way by calculating it and the slab apart. The run ends 60 fs after the last atom had 1 eV or was on its way out, or at a limit of time or steps. It goes on for up to 510 fs after the hardest collision while a halogen, or a projectile heavier than He, is driven in and most of the energy is potential, since it may then rebound. If a bond has changed, or the slab has gained or lost an atom, it's then relaxed with its back held, which is a sudden quench.", "surface": "The sheet has the bulk crystal's lattice, and hangs free. For this impact it was repeated sideways, to 2.25 times the area. The cell is Mo₃₆S₇₂, over 314 Å², and 3.1 Å thick.", "known_errors": "This is one trajectory, and no yield or mean. The first collision changes smoothly with the aim and the energy, but what leaves and what damage stays can change wholly with a shift of a few tenths of an Å, as a real surface's vibrations would bring. The surface is undamaged, where one under a plasma is soon disordered. The electrons stay in their ground state, so an ion's neutralisation energy and any heating of the electrons are left out. Along the part of its path that lies no more than 1 Å outside the slab, Lindhard and Scharff's formula puts the projectile's loss to them at 0.5 eV (2% of its energy), which is only a rough guide for so slow an atom. The usual cells' sizes and frictions were tested with the learned potential NEP89 and a ZBL repulsion, on 780 impacts of Ar at 25 to 75 eV on 13 surfaces, against cells of about 800 to 1,500 atoms, which for the amorphous ones were wider but no deeper. The projectile's fate was the same in 97%, and the energy that it kept differed by a mean 0.4% of the impact's. Where either cell lost an atom off its top, both lost as many in about 70%. The counts of broken bonds differed by 28% of their mean. The sheet has no substrate, which would stiffen it, and could catch or send back what passes through. This sort of impact hasn't been checked against measurements.", "depths": "Depths count down from the host's top, which is the highest atom of its own elements in the slab at rest, outside any loose molecule, and are negative above that. Bonds are judged by distance.", "first_atoms_near_the_line_of_flight_in_r²SCAN": [{"atom": "S", "depth_Å": 0.0, "off_the_line_by_Å": 1.77, "bonded_to": "3 Mo", "its_shortest_bond_Å": 2.4, "Bader_charge_e": -0.65}, {"atom": "S", "depth_Å": 0.0, "off_the_line_by_Å": 1.8, "bonded_to": "3 Mo", "its_shortest_bond_Å": 2.4, "Bader_charge_e": -0.65}, {"atom": "S", "depth_Å": 0.0, "off_the_line_by_Å": 1.93, "bonded_to": "3 Mo", "its_shortest_bond_Å": 2.4, "Bader_charge_e": -0.65}, {"atom": "Mo", "depth_Å": 1.56, "off_the_line_by_Å": 0.1, "bonded_to": "6 S", "its_shortest_bond_Å": 2.4, "Bader_charge_e": 1.29}], "outcome_in_r²SCAN": "The Ar is reflected, and keeps 4.62 eV (18.5% of its energy). Nothing else leaves within 396 fs. No bond is left broken or new.", "the_trajectory_in_r²SCAN": {"fs": 396, "steps": 129, "the_projectile's_greatest_depth_Å": -0.16, "its_closest_approaches_Å": {"Mo": 1.84, "S": 2.04}, "what_came_clear": [{"what": "Ar", "through": "the top", "clear_after_fs": 126, "kinetic_energy_far_away_eV": 4.62, "degrees_from_the_normal": 4, "turned_by_degrees": 176, "cost_of_the_rest_of_its_way_when_taken_out_eV": 0.02}], "greatest_kinetic_energy_of_one_of_the_slab's_atoms_eV": {"S": {"in_the_trajectory": 4.29, "from_a_head-on_collision_of_two_free_atoms": 24.7}, "Mo": {"in_the_trajectory": 3.06, "from_a_head-on_collision_of_two_free_atoms": 20.75}}, "where_the_energy_is_at_the_end_eV": {"the_motion_of_all_that_left": 4.62, "the_motion_of_all_that_stayed": 5.98, "potential_energy": 12.54, "taken_up_by_friction": 1.87, "lost_by_the_total's_error": -0.01}, "some_steps": {"columns": ["fs", "the projectile's depth, Å", "its kinetic energy, eV", "its nearest atom, Å", "the slab's kinetic energy, eV", "the potential energy, eV"], "rows": [[1.2, -3.27, 25.02, "S 3.72", 0.0, -0.02], [7.1, -2.62, 24.85, "S 3.16", 0.0, 0.16], [13.1, -1.97, 23.66, "S 2.65", 0.01, 1.35], [19.4, -1.33, 19.03, "S 2.24", 0.22, 5.79], [27.0, -0.7, 9.57, "S 2.04", 2.17, 13.33], [38.4, -0.18, 0.59, "Mo 1.84", 6.95, 17.53], [48.4, -0.27, 1.47, "Mo 2.14", 8.81, 14.73], [66.3, -0.92, 3.44, "S 2.96", 7.2, 14.42], [81.7, -1.57, 4.03, "S 3.06", 4.96, 16.09], [96.1, -2.22, 4.42, "S 3.18", 4.64, 16.0], [110.0, -2.87, 4.61, "S 3.48", 7.22, 13.21], [123.7, -3.52, 4.64, "S 4.06", 10.24, 10.11], [164.4, null, null, null, 9.44, 10.83], [374.3, null, null, null, 6.15, 12.62]]}}, "the_hardest_collision": {"about": "The step with the greatest force on the projectile, before anything had left. Its potential energy counts from the slab at rest and the projectile far away, and is a single point in each method on r²SCAN's structures.", "fs": 38.4, "depth_Å": -0.18, "nearest_atom": "Mo", "distance_Å": 1.84, "r²SCAN_force_eV_per_Å": 24.3, "the_projectile's_kinetic_energy_eV": 0.59, "potential_energy_eV": {"r²SCAN": 17.53, "r²SCAN+rVV10": 17.33, "PBEsol": 16.02, "RPBE": 17.97}, "the_methods'_spread": "1.95 eV, which is 8% of the impact's energy"}, "starting_structure": {"about": "36 atoms at and beneath the first contact, relaxed in r²SCAN. All places are in Cartesian Å, with x and y from the aim, and z from the host's top. The line of flight crosses x = y = 0 at z = -1.56.", "cell": [[-19.039, 0.0, 0.0], [-9.52, -16.488, 0.0], [0.0, 0.0, 17.1]], "r²SCAN_gap_on_these_k-points_eV": 1.78, "atoms": ["S 1.49 -0.95 0.00", "S -0.09 1.80 0.00", "S -1.68 -0.95 0.00", "S 3.08 1.80 0.00", "S -0.09 -3.70 0.00", "S -3.27 1.80 0.00", "S 4.67 -0.95 0.00", "S 1.49 4.55 0.00", "S 3.08 -3.70 0.00", "S -1.68 4.55 0.00", "S -3.27 -3.70 0.00", "S -4.85 -0.95 0.00", "Mo -0.09 -0.03 -1.56", "Mo 3.08 -0.03 -1.56", "Mo 1.49 2.71 -1.56", "Mo 1.49 -2.78 -1.56", "Mo -1.68 2.71 -1.56", "Mo -1.68 -2.78 -1.56", "Mo -3.27 -0.03 -1.56", "Mo 4.67 2.71 -1.56", "Mo 4.67 -2.78 -1.56", "Mo -0.09 5.46 -1.56", "Mo -0.09 -5.53 -1.56", "Mo -4.85 2.71 -1.56", "S 1.49 -0.95 -3.11", "S -0.09 1.80 -3.11", "S -1.68 -0.95 -3.11", "S 3.08 1.80 -3.11", "S -0.09 -3.70 -3.11", "S -3.27 1.80 -3.11", "S 4.67 -0.95 -3.11", "S 1.49 4.55 -3.11", "S 3.08 -3.70 -3.11", "S -1.68 4.55 -3.11", "S -3.27 -3.70 -3.11", "S -4.85 -0.95 -3.11"]}, "run_times": ["r²SCAN relaxation in VASP (108 atoms): 1,553 s on 32 vCPUs (AMD EPYC).", "single points of a free atom or molecule in VASP, in several spin states (r²SCAN) (1 atoms): 32 s on 16 vCPUs (AMD EPYC).", "a leg of a r²SCAN trajectory in VASP, 4 runs (109 atoms): 1,849 to 7,384 s each on 32 vCPUs (AMD EPYC).", "single points in VASP (r²SCAN, r²SCAN+rVV10, PBEsol, RPBE), 2 runs (108 to 109 atoms): 590 to 1,070 s each on 32 vCPUs (Intel Xeon).", "single points of a free atom or molecule in VASP, in several spin states (r²SCAN, r²SCAN+rVV10, PBEsol, RPBE) (1 atoms): 54 s on 16 vCPUs (AMD EPYC).", "r²SCAN relaxation in VASP, after an impact (108 atoms): 5,999 s on 32 vCPUs (AMD EPYC).", "r²SCAN single point in VASP, with Bader's charges by critic2 (108 atoms): 309 s on 32 vCPUs (AMD EPYC)."]}